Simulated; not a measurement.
{"film": "amorphous In–Zn oxide (In:Zn = 2:1)", "defect": "one H in an oxygen vacancy", "series": "Single H atoms in oxygen vacancies in amorphous In–Zn oxide (In:Zn = 2:1), from site to site", "method": "Plane-wave PAW DFT in our DFT code, at the one k-point (¼, ¼, ¼) and at the film's own fixed lattice. r²SCAN found the structures, with the middle of a smooth cutoff at 330 eV in the searches and then at 540 eV. HSE06, DD-PBE0 and HISS are single points at those structures, at 510 eV. DD-PBE0 has 1/ε∞ = 0.246 of exact exchange, by the film's calculated ε∞, and HISS is a double range-separated hybrid. An even number of electrons was relaxed without spin, and then tested for a lower magnetic state in r²SCAN, but in the hybrids only at saddles with a narrow gap. \"HSE06, relaxed\" is no single point, but has each structure converged again in HSE06. At each charge DFT relaxed starting structures about the site, and for a full shell that stayed there a learned potential proposed more. The lowest form at the site was taken, which needn't be the lowest in the cell. Where hops were searched, it then settled, step by step, into any lower minimum that it reaches with its electrons kept, either over less than 0.2 eV or, if that minimum is no hop away, by a way no higher than its lowest hop. Values are for the settled form unless they say otherwise. Only forms with the H on metal were searched, and a hydroxyl beside trapped electrons may lie lower. Further electrons count as the defect's if a metal within 4.2 Å of the H has a good share of them, so their trap may be a new bond beside it. Some starts at −1 moved metals or an O by 1 to 3 Å to make room for one, and how fast such a form arises is unknown. The learned potential followed up only the first round of those starts, and only where that gave a new or lower form. A hop moves an O or H by over 1.5 Å to another site, or changes what an H is bonded to. It keeps any trapped electrons at every minimum and saddle on its way, and in r²SCAN has a barrier back of at least 0.15 eV. Its barrier is r²SCAN's highest saddle over the start, with no zero-point energy or correction for images. Where it has several, those within 0.1 eV of that one were tested too, and some lower ones, as where its prefactor is large. Its rate adds the waiting time over any of them that lengthens the wait by a quarter or more in some method. An untested one may still be the slowest. A rate is along that one way, and counts no time in any minimum but the start. A hop's end may fall further. A single hop may be undone, so these aren't the activation energies of diffusion. Climbing-image nudged elastic bands (NEBs) ran towards the likeliest neighbouring minima. A saddle was sought at each hump, and any that converged was relaxed down both sides, until saddles, or NEBs with no hump, joined the two ends, or a few rounds had run. The lowest hops found are given, with each sort of end in turn. Rates are from harmonic transition-state theory with quantum modes and no thermal expansion, times Skodje and Truhlar's tunnelling factor for a parabolic barrier. A prefactor is one saddle's rate divided by exp(−barrier/kT), so it includes the zero-point energy, which the barrier leaves out. Every method's rate has r²SCAN's prefactor, in which any other mode within 15 cm⁻¹ of zero counts as 15. The modes are the whole cell's, at the lower cutoff. Structures and charges are r²SCAN's. In, Ga and Zn count as bonded to O within 2.65, 2.35 and 2.5 Å, and to H within 2.45, 2.2 and 2.25. A bond to O is broken or made if it passes that by 0.15 Å on both sides. Coordinates are in Å from the O, the vacant site, the H or the middle of two H.", "film's_making": "The film is modelled by 8 cubic, periodic and stoichiometric cells of 168 atoms, with no surface and no hydrogen of their own. A learned potential cooled each from a melt, at 30 K/ps from 1,900 to 700 K, at no pressure. Most compositions were cooled more slowly, but those like this one then tend to crystallise. r²SCAN relaxed the cells to zero pressure, though a cube keeps a shear stress of about 1 GPa, and aged them: it put a vacancy (neutral, and +2) or a proton at each O, or a hydride beside each metal atom, relaxed, undid that and relaxed again, and kept any form that was over 0.04 eV lower with no O–O or metal–metal bond. A wider search can still find lower ones. A sputtered or ALD film isn't made so, and its structure may differ.", "known_errors": "At 34 sites r²SCAN's search was repeated with twice the effort and another seed. Of their 50 lowest barriers, 37 stayed within 0.05 eV. The rest moved by a median of 24%, and three several-fold, mostly as the defect began in another form. At the full cutoff and with opposite finite differences, 12 hops' r²SCAN prefactors moved by 0.08 of a decade (root mean square; 20%), but the harmonic approximation itself wasn't tested. Converged again in cells eight times as large, in r²SCAN at the lower cutoff, 61 barriers moved by 0.10 eV (root mean square; 12% of their mean), and most where the defect rearranges the film widely. Nine more had saddles whose filled level lay over r²SCAN's conduction edge or within 0.3 eV of it, and at least four of those ionised. Even with their electrons kept at the defect, the nine fell by 25% on average (17% in HSE06 at those structures), and two by over 75%. At the same structures, 31 r²SCAN barriers differed in VASP by 0.05 eV (root mean square; 6%). Against the RPA at the same structures, 36 barriers of defects with H were on average 12% lower in r²SCAN, and 7 to 8% in HSE06 and DD-PBE0, while HISS's scattered by 12%. For 24 of bare vacancies, the root mean square difference was 5% in HSE06 and DD-PBE0, 10% in r²SCAN and 14% in HISS.", "lab_check": "We found no measured barrier or rate that is known to be this defect's, so these values are unchecked. Models of films' anneals and transistors' drift that were built on like calculations have missed their tests against measurements.", "cell": {"atoms": "In48 Zn24 O96", "side_Å": 13.05, "film's_density_g/cm³": 6.48}, "site": "cell 1, site 95 (In3), an O that was chosen at random, apart from its cell's others", "charges": [{"charge": "+1", "start": {"vacant_O_site_in_the_perfect_film": {"its_metals_(and_how_many_O_each_has)": "In at 2.05 Å (4 O), In at 2.11 Å (6 O), In at 2.13 Å (5 O)", "Bader_charge_e": -1.29, "electron's_potential_energy_over_the_mean_at_O_eV": -0.11}, "hydrogen_is": "H on metal", "hydrogen": [{"nearest_O_Å": 2.778, "its_metals": "In at 1.88 Å (4 O), In at 2.00 Å (5 O)", "Bader_charge_e": -0.43}]}, "search": "36 relaxations at neighbouring places, 25 NEBs and 43 saddles", "hops": [{"hop": "from H on metal to a hydroxyl", "saddles_on_the_way": 1, "H_moves_Å": [2.1], "film's_change": {"furthest_move": "O by 0.39 Å"}, "saddle": {"its_unstable_mode_moves_most": "H", "hydrogen": [{"nearest_O_Å": 1.572, "its_metals": "In at 2.03 Å (3 O), In at 2.35 Å (5 O)", "Bader_charge_e": -0.13}], "atoms_within_3.5_Å_of_the_moving_H_xyz": "H 0.00 0.00 0.00; O -0.11 -1.21 -1.00; In -1.35 1.37 0.63; In 2.14 0.22 0.96; In -0.46 -2.43 0.72; O -1.61 1.40 -1.50; O 1.62 -1.96 0.97; In -1.40 -0.54 -2.55; O 2.74 -0.06 -1.10; O -2.40 -1.84 0.72; In 2.14 -2.18 -1.11", "imaginary_wavenumber_cm⁻¹": 1194}, "end": {"hydrogen_is": "a hydroxyl", "hydrogen": [{"nearest_O_Å": 0.974, "next_O_Å": 2.56, "between_those_O_Å": 3.07, "nearest_O's_metals": "In at 2.16 Å (6 O), In at 2.27 Å (5 O), In at 2.61 Å (6 O)", "Bader_charge_e": 0.52}], "trapped_electrons": {"of_the_highest_filled_level": "In with 3 O has 19% (and gains 0.59 e), In with 5 O has 15% (and gains 0.49 e)", "closest_of_those_metals": "In–In at 3.41 Å, against 3.99 in the perfect film"}}, "end_over_the_start_eV": {"r²SCAN": -0.32, "HSE06": -0.39, "DD-PBE0": -0.38, "HISS": -0.16, "HSE06, relaxed": -0.37}, "barrier_eV": {"r²SCAN": 0.98, "HSE06": 1.05, "DD-PBE0": 1.06, "HISS": 1.31, "HSE06, relaxed": 1.08}, "barrier's_range_across_methods": {"eV": 0.33, "percent_of_their_mean": 30}, "zero-point_change_eV": -0.07, "rates": {"100 °C": {"prefactor_THz": 140.0, "log10_of_the_rate_per_second": {"r²SCAN": 0.9, "HSE06": 0.0, "DD-PBE0": -0.1, "HISS": -3.5, "HSE06, relaxed": -0.4}, "range_in_decades": 4.4, "H's_rate_over_D's": 3.0}, "250 °C": {"prefactor_THz": 53.0, "log10_of_the_rate_per_second": {"r²SCAN": 4.3, "HSE06": 3.6, "DD-PBE0": 3.6, "HISS": 1.1, "HSE06, relaxed": 3.4}, "range_in_decades": 3.2, "H's_rate_over_D's": 2.0}, "400 °C": {"prefactor_THz": 38.0, "log10_of_the_rate_per_second": {"r²SCAN": 6.2, "HSE06": 5.7, "DD-PBE0": 5.7, "HISS": 3.8, "HSE06, relaxed": 5.5}, "range_in_decades": 2.5, "H's_rate_over_D's": 1.7}}}, {"hop": "from H on metal to a hydroxyl", "saddles_on_the_way": 1, "H_moves_Å": [2.11], "film's_change": {"furthest_move": "O by 0.57 Å", "move_over_0.5_Å": "1 O and 1 In", "bonds_broken": "1 In–O", "bonds_made": "1 Zn–O"}, "saddle": {"its_unstable_mode_moves_most": "H", "hydrogen": [{"nearest_O_Å": 1.499, "its_metals": "In at 2.03 Å (3 O), In at 2.31 Å (5 O)", "Bader_charge_e": -0.09}], "atoms_within_3.5_Å_of_the_moving_H_xyz": "H 0.00 0.00 0.00; O 0.69 1.31 0.19; In -1.94 -0.54 -0.22; In 1.55 -1.72 0.06; O -2.17 1.58 -0.41; In 2.10 1.16 -1.37; O 1.30 -1.19 2.14; Zn -0.54 2.74 -0.11; In 1.04 0.93 2.56; O 3.20 -0.20 -0.31; O -2.15 -0.66 -2.35; O -1.00 1.24 2.89; O 0.98 0.76 -3.18; O -2.04 -1.62 2.27", "imaginary_wavenumber_cm⁻¹": 1233}, "end": {"hydrogen_is": "a hydroxyl", "hydrogen": [{"nearest_O_Å": 0.975, "next_O_Å": 2.58, "between_those_O_Å": 2.99, "nearest_O's_metals": "Zn at 1.90 Å (4 O), In at 2.19 Å (4 O)", "Bader_charge_e": 0.51}], "trapped_electrons": {"of_the_highest_filled_level": "In with 3 O has 19% (and gains 0.60 e), In with 5 O has 14% (and gains 0.48 e)", "closest_of_those_metals": "In–In at 3.40 Å, against 3.99 in the perfect film"}}, "end_over_the_start_eV": {"r²SCAN": -0.01, "HSE06": -0.14, "DD-PBE0": -0.13, "HISS": 0.03, "HSE06, relaxed": -0.11}, "barrier_eV": {"r²SCAN": 1.01, "HSE06": 1.06, "DD-PBE0": 1.07, "HISS": 1.28, "HSE06, relaxed": 1.09}, "barrier's_range_across_methods": {"eV": 0.26, "percent_of_their_mean": 24}, "zero-point_change_eV": -0.05, "rates": {"100 °C": {"prefactor_THz": 71.0, "log10_of_the_rate_per_second": {"r²SCAN": 0.1, "HSE06": -0.5, "DD-PBE0": -0.6, "HISS": -3.4, "HSE06, relaxed": -0.8}, "range_in_decades": 3.6, "H's_rate_over_D's": 3.3}, "250 °C": {"prefactor_THz": 27.0, "log10_of_the_rate_per_second": {"r²SCAN": 3.7, "HSE06": 3.2, "DD-PBE0": 3.1, "HISS": 1.1, "HSE06, relaxed": 3.0}, "range_in_decades": 2.5, "H's_rate_over_D's": 2.0}, "400 °C": {"prefactor_THz": 19.0, "log10_of_the_rate_per_second": {"r²SCAN": 5.7, "HSE06": 5.3, "DD-PBE0": 5.3, "HISS": 3.7, "HSE06, relaxed": 5.2}, "range_in_decades": 2.0, "H's_rate_over_D's": 1.7}}}, {"hop": "from H on metal to a hydroxyl", "saddles_on_the_way": 1, "H_moves_Å": [2.62], "film's_change": {"furthest_move": "O by 0.43 Å"}, "saddle": {"its_unstable_mode_moves_most": "H", "hydrogen": [{"nearest_O_Å": 1.544, "its_metals": "In at 1.80 Å (3 O)", "Bader_charge_e": -0.05}], "atoms_within_3.5_Å_of_the_moving_H_xyz": "H 0.00 0.00 0.00; O -0.70 -0.42 1.31; In -0.61 0.82 -1.48; In 1.08 -1.24 2.03; O -2.59 0.23 -0.76; In -2.31 -1.63 0.44; O 2.69 0.12 0.97; O 0.29 2.52 1.66; In -0.93 1.14 2.82; O 0.40 -3.05 0.83; O -1.63 -2.46 -1.32; In 0.32 -3.00 -1.33; In 3.13 -0.49 -1.02; O -0.75 2.93 -1.59", "imaginary_wavenumber_cm⁻¹": 1024}, "end": {"hydrogen_is": "a hydroxyl", "hydrogen": [{"nearest_O_Å": 0.97, "next_O_Å": 2.32, "between_those_O_Å": 2.77, "nearest_O's_metals": "In at 2.17 Å (6 O), In at 2.23 Å (6 O), In at 2.29 Å (6 O)", "Bader_charge_e": 0.54}], "trapped_electrons": {"of_the_highest_filled_level": "In with 3 O has 24% (and gains 0.80 e), In with 5 O has 12% (and gains 0.35 e)", "closest_of_those_metals": "In–In at 3.39 Å, against 3.99 in the perfect film"}}, "end_over_the_start_eV": {"r²SCAN": -0.03, "HSE06": -0.12, "DD-PBE0": -0.11, "HISS": 0.01, "HSE06, relaxed": -0.09}, "barrier_eV": {"r²SCAN": 1.03, "HSE06": 1.05, "DD-PBE0": 1.06, "HISS": 1.18, "HSE06, relaxed": 1.08}, "barrier's_range_across_methods": {"eV": 0.15, "percent_of_their_mean": 14}, "zero-point_change_eV": -0.03, "rates": {"100 °C": {"prefactor_THz": 17.0, "log10_of_the_rate_per_second": {"r²SCAN": -0.7, "HSE06": -1.0, "DD-PBE0": -1.1, "HISS": -2.7, "HSE06, relaxed": -1.4}, "range_in_decades": 2.0, "H's_rate_over_D's": 2.2}, "250 °C": {"prefactor_THz": 11.0, "log10_of_the_rate_per_second": {"r²SCAN": 3.1, "HSE06": 2.9, "DD-PBE0": 2.8, "HISS": 1.6, "HSE06, relaxed": 2.6}, "range_in_decades": 1.4, "H's_rate_over_D's": 1.7}, "400 °C": {"prefactor_THz": 9.0, "log10_of_the_rate_per_second": {"r²SCAN": 5.2, "HSE06": 5.1, "DD-PBE0": 5.0, "HISS": 4.1, "HSE06, relaxed": 4.8}, "range_in_decades": 1.1, "H's_rate_over_D's": 1.5}}}]}], "note_on_the_runs": "A run of rough relaxations has up to four, with the time of all and the steps of the longest.", "run_times": ["rough r²SCAN relaxations of a search, in our DFT code, 9 runs (168 atoms): 351 to 660 s each on 4 vCPUs (AMD EPYC).", "rough r²SCAN bands, with their saddles and descents, in our DFT code, 25 runs (168 atoms): 360 to 1,287 s each on 8 vCPUs (AMD EPYC).", "r²SCAN saddle search and single point, in our DFT code, 3 runs (168 atoms): 187 to 262 s each on 8 vCPUs (AMD EPYC).", "single points in HSE06, DD-PBE0, HISS, with the search for lower states, in our DFT code, 6 runs (168 atoms): 42 to 56 s each on one H200.", "HSE06 saddle search and single point, in our DFT code, 3 runs (168 atoms): 28 to 30 s each on one H200.", "r²SCAN relaxation and single point, in our DFT code, 3 runs (168 atoms): 177 to 250 s each on 8 vCPUs (AMD EPYC).", "HSE06 relaxation and single point, in our DFT code, 3 runs (168 atoms): 23 to 26 s each on one H200.", "the whole cell's rough r²SCAN force constants, by finite differences, in our DFT code, 4 runs (168 atoms): 166 to 234 s each on one H200."]}